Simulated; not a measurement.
{"material": "Pn-3m SiC₂N₄(110) on I-42d AgInSe₂(101)", "family": "junctions of semiconductors and insulators", "design": {"substrate": "AgInSe2", "film": "SiC2N4", "fit": 1}, "method": "One abrupt interface between two stoichiometric slabs in vacuum, at 0 K, with the film strained to the substrate. Indices are on the axes of each space group's standard setting. Each crystal was relaxed beforehand in r²SCAN+rVV10 in VASP. The learned potential PET-MAD ranked its faces and endings, and with D3 chose the arrangement, and but for magnetic metals and some other magnets set the film's thinning and inner displacements and each slab's far face, which DFT holds as they are. r²SCAN+rVV10 in our DFT code (PAW, 480 eV, dipole correction) relaxed up to 6 Å on each side of the interface, and the same atoms of each slab alone, for up to three pairs of endings. The values are those of the pair with the highest work of separation less the cost of its two cuts, which is the potential's less what the bare slabs gain in DFT. Band edges are those of the unstrained bulk crystals in HSE06, plus any spin–orbit shift from r²SCAN in VASP, lined up by the atoms' potentials in each slab's middle, and followed to the interface along any field there.", "check_against_measurements": {"summary": "The valence offsets were compared with published measurements on 103 pairs, whatever face was measured, and the conduction offsets on 40, many of them derived from measured gaps. They were 0.91 and 0.93 eV off (root mean square). Half of the valence offsets were within 0.38 eV, but 19 missed by over 1 eV, and the worst by 3.9 eV. Sorted afterwards, those with a face that is said to be made neutral by a partly filled plane, or with a warning of a field, did no better than predicting no change, and those with a gap of over 6 eV were about 1.2 eV off. The work and the dipole are unchecked. About a fifth of the library was added after this comparison: most of its magnets, ordered alloys and semimetals, every crystal of over 24 atoms, and those with Pr, Nd or a noble gas.", "properties": {"valence offset": {"bar": "missed, with a mean error in a change of 0.92 eV, against a bar of 0.35 and 1.76 for predicting no change", "least_change_taken_as_resolved": "0.95 eV"}, "conduction offset": {"bar": "missed, with a mean error in a change of 0.70 eV, against a bar of 0.35 and 1.42 for predicting no change", "least_change_taken_as_resolved": "0.95 eV"}}}, "known_limit": "Our DFT code often warns that a k-mesh, which is shifted off Γ, lacks the crystal's symmetry. For 107 bulk crystals with that warning, the HSE06 gaps were within 0.1 eV of VASP's. Its effect on the slabs is untested.", "warnings": ["Nothing tests how far the two crystals would react in time, or whether this interface could be grown. Other faces, endings or oxygen contents can give very different values."], "caution": "Some of these results are doubtful; see the notes after them.", "substrate": {"formula": "AgInSe2", "space_group": "I-42d", "lattice_lengths_A": [6.128, 6.128, 11.779], "face": "(101)", "cells_in_the_ending": 1, "outer_planes_before_relaxing": "Se, In at 0.7 Å, Se at 1.3 Å, In at 2.0 Å", "on_the_relaxed_bare_face": "each element's outermost atom lies at a depth of 0.0 Å for Se, 1.3 Å for In and 3.2 Å for Ag", "hse06_gap_eV": 0.88, "r2scan_rvv10_gap_without_spin_orbit_coupling_eV": 0.36, "spin_orbit_coupling_included": true, "bare_ionisation_energy_eV": 5.95, "bare_electron_affinity_eV": 5.07}, "film": {"formula": "SiC2N4", "space_group": "Pn-3m", "lattice_lengths_A": [6.639, 6.639, 6.639], "face": "(110)", "cells_in_the_ending": 1, "outer_planes_before_relaxing": "N, C at 1.0 Å, N at 2.0 Å (the cut goes through a plane of N₂, and leaves it partly filled, with N)", "on_the_relaxed_bare_face": "each element's outermost atom lies at a depth of 0.0 Å for N, 0.1 Å for C and 0.7 Å for Si", "note": "The lattice lengths are the unstrained crystal's, and the bare levels the strained film's.", "hse06_gap_eV": 5.56, "r2scan_rvv10_gap_without_spin_orbit_coupling_eV": 4.79, "spin_orbit_coupling_included": false, "bare_ionisation_energy_eV": 7.14, "bare_electron_affinity_eV": 1.58}, "fit": "2 cells of SiC₂N₄(110) on 3 of AgInSe₂(101), with [1-11] along [1-3-1], in 122.1 Å² and 232 atoms; the film is strained by +0.0% and −2.1% in the plane and −0.9% along its normal", "values": {"valence_offset_eV": -1.45, "conduction_offset_eV": 3.23, "work_of_separation_J_per_m2": 0.32, "shortest_distance_across_A": 2.09, "interface_dipole_eV": -0.26, "alignment": "straddling (type I), with the lower conduction edge in AgInSe₂ and the higher valence edge in AgInSe₂"}, "standard_errors": {"valence_offset_eV": 0.1, "conduction_offset_eV": 0.1, "interface_dipole_eV": 0.1}, "definitions": {"valence_offset_eV": "The film's valence edge less the substrate's.", "conduction_offset_eV": "The film's conduction edge less the substrate's.", "work_of_separation_J_per_m2": "The energy to part the interface into two relaxed slabs, with the film still strained.", "shortest_distance_across_A": "The shortest distance between an atom of the substrate and one of the film.", "interface_dipole_eV": "How far joining raises the film's levels against the substrate's, from where a common vacuum level puts them.", "standard_errors": "Rough allowances for tied endings, a field in a slab, charge in r²SCAN's bands or a semimetal's gap on the k-mesh. They aren't statistical, and leave out the method's own error."}, "search": ["the learned potential PET-MAD, with D3's dispersion, relaxed 64 placings of 2 pairs of endings, and has a work of separation of 0.47 J/m² for this one", "AgInSe₂ ends, before relaxing and in one cell of its face, in Se, In at 0.7 Å, Se at 1.3 Å, In at 2.0 Å", "SiC₂N₄ ends, before relaxing and in one cell of its face, in N, C at 1.0 Å, N at 2.0 Å (the cut goes through a plane of N₂, and leaves it partly filled, with N)"], "other_endings": ["in the same DFT with AgInSe₂ ending in Ag, Se at 0.7 Å, Ag at 1.4 Å, Se at 2.1 Å, which ranks 0.23 J/m² behind: valence offset −1.07 eV, conduction offset +3.61 eV, dipole +0.21 eV and work of separation 0.10 J/m², with a bare ionisation energy of 5.86 eV for AgInSe₂ and N–Ag nearest across (its joined cell's furthest atom, of N, moved 2.75 Å; less sure, for a field in a slab, states deep in a bare slab's gap, a rearranged joined cell, a rearranged bare slab and a slab that may have changed form)"], "bonding": "shortest distance across 2.09 Å (N–In, the film's atom first); contacts within 1.17 times their covalent radii and 0.7 Å of both atoms' shortest: N–In 1.6 per nm² at 2.09–2.12 Å, Si–Se 1.6 per nm² at 2.33–2.34 Å", "structure": {"cell_A": [[9.192, 6.639, 0.0], [-9.192, 6.639, 0.0], [0.0, 0.0, 60.48]], "symbols": "Ag Se Ag Se In Se In Se Ag Se Ag Se In Se In Se Ag Se Ag Se In Se In Se Ag Se Ag Se In Se In Se Ag Se Ag Se In Se In Se Ag Se Ag Se In Se In Se Ag Se Ag Se In Se In Se Ag Se Ag Se In Se In Se Ag Se Ag Se In Se In Se Ag Se Ag Se In Se In Se Ag Se Ag Se In Se In Se Ag Se Ag Se In Se In Se Ag Se Ag Se In Se In Se Ag Se Ag Se In Se In Se Ag Se Ag Se In Se In Se N C N Si Si C C N N N N N N C C N N Si Si C C N N N N N N C C N N Si Si C C N N N N N N C C N N Si Si C C N N N N N C N N C N Si Si C C N N N N N N C C N N Si Si C C N N N N N N C C N N Si Si C C N N N N N N C C N N Si Si C C N N N N N C N", "substrate_atoms": 120, "positions_from_the_learned_potential_A": [[-0.12, 13.02, 8.48], [1.1, 7.86, 7.77], [2.75, 9.18, 9.2], [1.69, 11.7, 9.54], [0.1, 7.21, 10.04], [-1.43, 9.18, 10.86], [0.02, 11.26, 11.5], [-4.6, 6.59, 12.14], [3.06, 8.6, 12.85], [1.5, 10.62, 13.53], [-6.13, 5.99, 14.21], [-1.53, 8.02, 14.92], [-0.0, 10.02, 15.57], [-4.56, 5.39, 16.25], [3.06, 7.4, 16.93], [1.53, 9.4, 17.58], [-6.13, 4.79, 18.29], [-1.56, 6.81, 18.97], [-0.0, 8.82, 19.65], [-4.6, 4.21, 20.36], [-0.0, 12.85, 21.01], [1.56, 8.22, 21.69], [3.06, 10.23, 22.37], [-7.66, 5.59, 23.02], [-0.0, 7.62, 23.73], [-1.56, 9.63, 24.41], [-0.0, 11.65, 25.09], [1.53, 7.04, 25.8], [3.06, 9.04, 26.45], [1.56, 11.05, 27.13], [-6.13, 6.42, 27.81], [-1.53, 8.42, 28.46], [-0.11, 10.53, 29.11], [-4.64, 5.88, 29.84], [3.31, 7.78, 30.7], [1.65, 9.86, 30.97], [-6.14, 5.25, 31.92], [-1.53, 7.11, 32.8], [0.14, 9.04, 32.89], [-4.32, 4.56, 33.6], [2.94, 6.38, 8.48], [-5.03, 7.86, 7.77], [-3.38, 9.18, 9.2], [4.76, 5.06, 9.54], [-6.03, 7.21, 10.04], [1.63, 2.54, 10.86], [3.08, 4.62, 11.5], [7.66, 6.59, 12.14], [-3.06, 8.6, 12.85], [4.56, 3.98, 13.53], [6.13, 5.99, 14.21], [1.53, 1.38, 14.92], [3.06, 3.38, 15.57], [-1.5, 12.03, 16.25], [-3.06, 7.4, 16.93], [-4.6, 9.4, 17.58], [6.13, 4.79, 18.29], [-7.69, 6.81, 18.97], [-6.13, 8.82, 19.65], [-1.53, 10.85, 20.36], [3.06, 6.21, 21.01], [-4.56, 8.22, 21.69], [-3.06, 10.23, 22.37], [4.6, 5.59, 23.02], [-6.13, 7.62, 23.73], [1.5, 3.0, 24.41], [3.06, 5.01, 25.09], [-4.6, 7.04, 25.8], [-3.06, 9.04, 26.45], [4.63, 4.41, 27.13], [6.13, 6.42, 27.81], [1.53, 1.78, 28.46], [2.86, 3.98, 29.05], [7.56, 5.84, 29.93], [-2.86, 7.73, 30.67], [-4.58, 9.78, 30.84], [6.02, 5.03, 31.91], [-7.61, 7.15, 32.81], [2.97, 2.72, 32.8], [-1.29, 11.07, 33.79], [-3.19, 6.38, 8.48], [7.23, 7.86, 7.77], [-0.31, 2.54, 9.2], [-1.37, 5.06, 9.54], [6.23, 7.21, 10.04], [4.7, 9.18, 10.86], [-3.04, 4.62, 11.5], [1.53, 6.59, 12.14], [-0.0, 1.96, 12.85], [-1.56, 3.98, 13.53], [-0.0, 5.99, 14.21], [4.6, 8.02, 14.92], [-3.06, 3.38, 15.57], [1.56, 5.39, 16.25], [-0.0, 0.77, 16.93], [-1.53, 2.76, 17.58], [-0.0, 4.79, 18.29], [4.56, 6.81, 18.97], [6.13, 8.82, 19.65], [1.53, 4.21, 20.36], [-3.06, 6.21, 21.01], [-1.5, 1.58, 21.69], [-0.0, 3.59, 22.37], [-1.53, 5.59, 23.02], [6.13, 7.62, 23.73], [4.56, 9.63, 24.41], [-3.06, 5.01, 25.09], [7.66, 7.04, 25.8], [-0.0, 2.4, 26.45], [-1.5, 4.41, 27.13], [-0.0, 6.42, 27.81], [4.6, 8.42, 28.46], [-3.13, 3.86, 29.2], [1.44, 5.97, 29.89], [0.29, 0.89, 30.61], [-1.33, 3.04, 30.96], [-0.08, 5.17, 31.9], [4.62, 7.0, 32.83], [-3.46, 2.6, 32.31], [1.54, 4.59, 33.75], [-0.74, 8.58, 52.71], [-1.01, 8.25, 51.61], [-1.29, 7.93, 50.42], [-1.66, 7.07, 49.13], [2.89, 4.52, 48.45], [0.32, 11.67, 48.69], [4.8, 6.1, 49.11], [1.28, 10.9, 48.49], [-0.66, 12.31, 48.83], [3.57, 5.87, 49.09], [5.94, 6.37, 49.14], [3.9, 3.35, 47.86], [-1.65, 7.92, 47.67], [-5.41, 9.05, 47.07], [-1.02, 8.7, 47.0], [-5.44, 8.14, 46.31], [-0.38, 9.46, 46.32], [-5.22, 7.14, 44.97], [-0.62, 10.47, 44.97], [6.26, 5.47, 44.99], [-7.54, 5.5, 44.98], [-2.19, 11.15, 44.99], [5.54, 6.45, 44.97], [0.51, 11.75, 44.97], [-6.39, 5.89, 44.97], [-0.41, 9.49, 43.61], [-5.43, 8.14, 43.63], [-0.63, 8.81, 42.63], [-5.21, 8.81, 42.65], [-0.84, 8.14, 41.66], [-4.98, 9.46, 41.67], [-0.63, 7.14, 40.32], [3.97, 3.83, 40.32], [-7.53, 5.47, 40.34], [6.25, 5.5, 40.33], [2.4, 11.15, 40.34], [-8.25, 6.45, 40.32], [5.11, 5.11, 40.32], [7.4, 5.89, 40.32], [-5.05, 9.52, 38.92], [-0.82, 8.05, 38.89], [-5.42, 8.4, 38.66], [-0.97, 8.65, 37.86], [-5.77, 7.27, 38.4], [-1.11, 9.21, 36.78], [-5.84, 6.51, 36.88], [-1.52, 10.71, 36.1], [5.03, 4.97, 36.38], [0.66, 12.32, 36.58], [6.1, 4.44, 36.55], [3.93, 5.44, 36.23], [-0.46, 11.9, 36.68], [-7.45, 6.2, 36.51], [-4.93, 7.33, 35.76], [-4.82, 8.29, 35.01], [1.45, 9.26, 34.53], [-0.74, 1.94, 52.71], [-1.01, 1.61, 51.61], [-1.29, 1.29, 50.42], [7.53, 7.07, 49.13], [2.89, 11.16, 48.45], [0.32, 5.03, 48.69], [-4.39, 6.1, 49.11], [1.28, 4.26, 48.49], [-0.66, 5.67, 48.83], [-5.63, 5.87, 49.09], [-3.25, 6.37, 49.14], [3.9, 9.99, 47.86], [-1.65, 1.28, 47.67], [3.78, 9.05, 47.07], [-1.02, 2.06, 47.0], [3.75, 8.14, 46.31], [-0.38, 2.82, 46.32], [3.97, 7.14, 44.97], [-0.62, 3.83, 44.97], [-2.93, 5.47, 44.99], [1.65, 5.5, 44.98], [-2.19, 4.51, 44.99], [-3.65, 6.45, 44.97], [0.51, 5.11, 44.97], [2.8, 5.89, 44.97], [-0.41, 2.85, 43.61], [3.76, 8.14, 43.63], [-0.63, 2.18, 42.63], [3.98, 8.81, 42.65], [-0.84, 1.5, 41.66], [4.22, 9.46, 41.67], [-0.63, 0.5, 40.32], [-5.22, 3.83, 40.32], [1.66, 5.47, 40.34], [-2.94, 5.5, 40.33], [2.4, 4.51, 40.34], [0.94, 6.45, 40.32], [-4.08, 5.11, 40.32], [-1.8, 5.89, 40.32], [4.23, 9.45, 38.99], [-0.73, 1.4, 38.88], [3.88, 8.35, 38.66], [-0.52, 2.24, 38.07], [3.58, 7.23, 38.29], [-0.25, 3.12, 37.24], [3.09, 6.82, 36.71], [-1.38, 4.24, 36.77], [-4.0, 4.44, 36.86], [0.32, 6.04, 36.56], [-2.96, 3.77, 36.79], [-5.04, 4.99, 37.0], [-0.88, 5.75, 36.35], [1.42, 6.37, 36.79], [3.26, 8.14, 35.69], [2.33, 8.68, 35.08], [-4.65, 9.21, 34.24]], "relaxed_positions_A": [[-0.12, 13.02, 8.48], [1.1, 7.86, 7.77], [2.75, 9.18, 9.2], [1.69, 11.7, 9.54], [0.1, 7.21, 10.04], [-1.43, 9.18, 10.86], [0.02, 11.26, 11.5], [-4.6, 6.59, 12.14], [3.06, 8.6, 12.85], [1.5, 10.62, 13.53], [-6.13, 5.99, 14.21], [-1.53, 8.02, 14.92], [0.0, 10.02, 15.57], [-4.56, 5.39, 16.25], [3.06, 7.4, 16.93], [1.53, 9.4, 17.58], [-6.13, 4.79, 18.29], [-1.56, 6.81, 18.97], [0.0, 8.82, 19.65], [-4.6, 4.21, 20.36], [0.0, 12.85, 21.01], [1.56, 8.22, 21.69], [3.06, 10.23, 22.37], [-7.66, 5.59, 23.02], [0.0, 7.62, 23.73], [-1.56, 9.63, 24.41], [0.0, 11.65, 25.09], [1.53, 7.04, 25.8], [3.06, 9.04, 26.45], [1.56, 11.05, 27.13], [-6.13, 6.42, 27.81], [-1.53, 8.42, 28.46], [-0.15, 10.58, 29.07], [-4.7, 5.9, 29.87], [3.24, 7.7, 30.63], [1.59, 9.8, 30.92], [-6.32, 5.26, 31.85], [-1.76, 7.24, 32.82], [0.1, 9.02, 32.86], [-4.54, 4.6, 33.52], [2.94, 6.38, 8.48], [-5.03, 7.86, 7.77], [-3.38, 9.18, 9.2], [4.76, 5.06, 9.54], [-6.03, 7.21, 10.04], [1.63, 2.54, 10.86], [3.08, 4.62, 11.5], [7.66, 6.59, 12.14], [-3.06, 8.6, 12.85], [4.56, 3.98, 13.53], [6.13, 5.99, 14.21], [1.53, 1.38, 14.92], [3.06, 3.38, 15.57], [-1.5, 12.03, 16.25], [-3.06, 7.4, 16.93], [-4.6, 9.4, 17.58], [6.13, 4.79, 18.29], [-7.69, 6.81, 18.97], [-6.13, 8.82, 19.65], [-1.53, 10.85, 20.36], [3.06, 6.21, 21.01], [-4.56, 8.22, 21.69], [-3.06, 10.23, 22.37], [4.6, 5.59, 23.02], [-6.13, 7.62, 23.73], [1.5, 3.0, 24.41], [3.06, 5.01, 25.09], [-4.6, 7.04, 25.8], [-3.06, 9.04, 26.45], [4.63, 4.41, 27.13], [6.13, 6.42, 27.81], [1.53, 1.78, 28.46], [2.84, 4.03, 29.03], [7.48, 5.81, 29.97], [-3.01, 7.85, 30.59], [-4.85, 9.8, 31.06], [5.91, 5.03, 31.93], [-7.85, 7.1, 32.87], [2.66, 2.67, 32.99], [-1.19, 11.2, 33.65], [-3.19, 6.38, 8.48], [7.23, 7.86, 7.77], [-0.31, 2.54, 9.2], [-1.37, 5.06, 9.54], [6.23, 7.21, 10.04], [4.7, 9.18, 10.86], [-3.04, 4.62, 11.5], [1.53, 6.59, 12.14], [0.0, 1.96, 12.85], [-1.56, 3.98, 13.53], [0.0, 5.99, 14.21], [4.6, 8.02, 14.92], [-3.06, 3.38, 15.57], [1.56, 5.39, 16.25], [0.0, 0.77, 16.93], [-1.53, 2.76, 17.58], [0.0, 4.79, 18.29], [4.56, 6.81, 18.97], [6.13, 8.82, 19.65], [1.53, 4.21, 20.36], [-3.06, 6.21, 21.01], [-1.5, 1.58, 21.69], [0.0, 3.59, 22.37], [-1.53, 5.59, 23.02], [6.13, 7.62, 23.73], [4.56, 9.63, 24.41], [-3.06, 5.01, 25.09], [7.66, 7.04, 25.8], [0.0, 2.4, 26.45], [-1.5, 4.41, 27.13], [0.0, 6.42, 27.81], [4.6, 8.42, 28.46], [-3.15, 3.92, 29.15], [1.28, 5.88, 30.03], [0.24, 0.9, 30.55], [-1.55, 2.94, 31.04], [-0.57, 5.21, 31.82], [4.43, 6.92, 32.83], [-3.71, 2.56, 32.39], [0.9, 4.48, 33.97], [-0.58, 8.81, 52.51], [-0.85, 8.47, 51.41], [-1.13, 8.16, 50.22], [-1.5, 7.29, 48.93], [3.05, 4.74, 48.25], [0.48, 11.9, 48.49], [4.96, 6.33, 48.91], [1.44, 11.13, 48.29], [-0.5, 12.54, 48.64], [3.73, 6.09, 48.9], [6.1, 6.59, 48.94], [4.06, 3.58, 47.66], [-1.49, 8.15, 47.47], [-5.25, 9.28, 46.87], [-0.86, 8.93, 46.81], [-5.28, 8.37, 46.11], [-0.22, 9.69, 46.12], [-5.06, 7.36, 44.78], [-0.46, 10.69, 44.78], [6.42, 5.69, 44.79], [-7.38, 5.73, 44.78], [-2.03, 11.38, 44.8], [5.7, 6.67, 44.78], [0.67, 11.98, 44.77], [-6.23, 6.11, 44.78], [-0.25, 9.71, 43.41], [-5.27, 8.37, 43.43], [-0.46, 9.04, 42.43], [-5.05, 9.04, 42.46], [-0.68, 8.37, 41.46], [-4.82, 9.69, 41.47], [-0.47, 7.36, 40.12], [4.13, 4.05, 40.13], [-7.37, 5.69, 40.14], [6.41, 5.73, 40.13], [2.57, 11.38, 40.14], [-8.09, 6.67, 40.13], [5.27, 5.34, 40.12], [7.56, 6.11, 40.13], [-4.89, 9.7, 38.77], [-0.64, 8.28, 38.72], [-4.97, 8.54, 38.41], [-0.85, 8.81, 37.66], [-5.04, 7.39, 38.05], [-1.06, 9.31, 36.57], [-5.07, 6.34, 36.71], [-1.11, 10.9, 35.96], [5.55, 5.3, 36.28], [1.44, 11.98, 36.55], [6.69, 4.99, 36.56], [4.42, 5.63, 36.02], [0.24, 11.77, 36.49], [-6.58, 5.57, 36.69], [-4.71, 7.19, 35.31], [-4.92, 8.35, 34.96], [1.32, 9.12, 34.55], [-0.58, 2.17, 52.51], [-0.85, 1.84, 51.41], [-1.13, 1.52, 50.22], [7.69, 7.29, 48.93], [3.05, 11.38, 48.25], [0.48, 5.26, 48.49], [-4.23, 6.33, 48.91], [1.44, 4.49, 48.29], [-0.5, 5.9, 48.64], [-5.46, 6.09, 48.9], [-3.09, 6.59, 48.94], [4.06, 10.22, 47.66], [-1.49, 1.51, 47.47], [3.94, 9.28, 46.87], [-0.86, 2.29, 46.81], [3.92, 8.37, 46.11], [-0.22, 3.05, 46.12], [4.13, 7.36, 44.78], [-0.46, 4.05, 44.78], [-2.77, 5.69, 44.79], [1.82, 5.73, 44.78], [-2.03, 4.74, 44.8], [-3.49, 6.67, 44.78], [0.67, 5.34, 44.77], [2.96, 6.11, 44.78], [-0.25, 3.07, 43.41], [3.92, 8.37, 43.43], [-0.46, 2.4, 42.43], [4.15, 9.04, 42.46], [-0.68, 1.73, 41.46], [4.38, 9.69, 41.47], [-0.47, 0.72, 40.12], [-5.06, 4.05, 40.13], [1.83, 5.69, 40.14], [-2.78, 5.73, 40.13], [2.57, 4.74, 40.14], [1.1, 6.67, 40.13], [-3.92, 5.34, 40.12], [-1.63, 6.11, 40.13], [4.38, 9.77, 38.76], [-0.6, 1.63, 38.7], [4.38, 8.62, 38.4], [-0.29, 2.06, 37.63], [4.43, 7.48, 38.0], [0.01, 2.49, 36.52], [3.54, 6.94, 36.64], [-0.44, 3.98, 35.83], [-2.98, 4.61, 36.22], [1.0, 5.82, 37.01], [-2.12, 3.99, 35.61], [-3.85, 5.15, 36.86], [-0.09, 5.28, 36.89], [2.04, 6.37, 37.21], [3.33, 8.21, 35.58], [2.3, 8.64, 35.04], [-5.09, 9.47, 34.54]], "largest_force_eV_per_A": 0.044}, "notes_on_the_results": {"warnings": ["The slab of SiC₂N₄ carries a field, by which its levels are put 0.64 eV higher at the interface than in its middle. The values are less sure for that.", "Alone, the slab of SiC₂N₄ has states deep in its gap, as a face that isn't fully reconstructed does. Its bare levels, the dipole and the work may therefore be far from a real surface's, and so may the line-up where the crystals hardly bond.", "The joined cell has rearranged, moving an atom of N in SiC₂N₄ by 3.9 Å, and another search could end elsewhere.", "Alone, the slab of SiC₂N₄ has rearranged, moving an atom of N by 3.8 Å. Its bare levels are that slab's, and the work is measured against it.", "In the joined cell, through much of the slab of SiC₂N₄, some distances between neighbours have changed by about 1.0 Å beyond any strain, so it may no longer have the structure that is named."]}, "run_times": ["structure search with the learned potential PET-MAD and D3 (232 atoms): 1,509 s on 16 vCPUs (AMD EPYC).", "r²SCAN+rVV10 potentials and edges of a bulk crystal in our DFT code, 2 runs (8 to 14 atoms): 5 to 7 s each on 16 vCPUs (AMD EPYC).", "HSE06 band edges of a bulk crystal in our DFT code, 2 runs (8 to 14 atoms): 7 to 14 s each on 16 vCPUs (AMD EPYC).", "r²SCAN+rVV10 relaxation of a slab in our DFT code, 6 runs (112 to 232 atoms): 150 to 4,088 s each on 16 vCPUs (AMD EPYC, Intel Xeon).", "r²SCAN+rVV10 single point of a slab in our DFT code, 5 runs (112 to 232 atoms): 27 to 918 s each on 16 vCPUs (AMD EPYC, Intel Xeon)."]}